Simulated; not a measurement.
{"material": "Cmcm BaPdS₂(010) on P4₂/mnm TiO₂(101)", "family": "junctions of semiconductors and insulators", "design": {"substrate": "TiO2", "film": "BaPdS2", "fit": 1}, "method": "One abrupt interface between two stoichiometric slabs in vacuum, at 0 K, with the film strained to the substrate. Indices are on the axes of each space group's standard setting. Each crystal was relaxed beforehand in r²SCAN+rVV10 in VASP. The learned potential PET-MAD ranked its faces and endings, and with D3 chose the arrangement, and but for magnetic metals and some other magnets set the film's thinning and inner displacements and each slab's far face, which DFT holds as they are. r²SCAN+rVV10 in our DFT code (PAW, 480 eV, dipole correction) relaxed up to 6 Å on each side of the interface, and the same atoms of each slab alone, for up to three pairs of endings. The values are those of the pair with the highest work of separation less the cost of its two cuts, which is the potential's less what the bare slabs gain in DFT. Band edges are those of the unstrained bulk crystals in HSE06, plus any spin–orbit shift from r²SCAN in VASP, lined up by the atoms' potentials in each slab's middle, and followed to the interface along any field there.", "check_against_measurements": {"summary": "The valence offsets were compared with published measurements on 103 pairs, whatever face was measured, and the conduction offsets on 40, many of them derived from measured gaps. They were 0.91 and 0.93 eV off (root mean square). Half of the valence offsets were within 0.38 eV, but 19 missed by over 1 eV, and the worst by 3.9 eV. Sorted afterwards, those with a face that is said to be made neutral by a partly filled plane, or with a warning of a field, did no better than predicting no change, and those with a gap of over 6 eV were about 1.2 eV off. The work and the dipole are unchecked. About a fifth of the library was added after this comparison: most of its magnets, ordered alloys and semimetals, every crystal of over 24 atoms, and those with Pr, Nd or a noble gas.", "properties": {"valence offset": {"bar": "missed, with a mean error in a change of 0.92 eV, against a bar of 0.35 and 1.76 for predicting no change", "least_change_taken_as_resolved": "0.95 eV"}, "conduction offset": {"bar": "missed, with a mean error in a change of 0.70 eV, against a bar of 0.35 and 1.42 for predicting no change", "least_change_taken_as_resolved": "0.95 eV"}}}, "warnings": ["Nothing tests how far the two crystals would react in time, or whether this interface could be grown. Other faces, endings or oxygen contents can give very different values."], "substrate": {"formula": "TiO2", "space_group": "P4_2/mnm", "lattice_lengths_A": [4.587, 4.587, 2.957], "face": "(101)", "cells_in_the_ending": 1, "outer_planes_before_relaxing": "O₂, Ti₂ at 0.8 Å, O₂ at 1.5 Å, O₂ at 2.5 Å", "on_the_relaxed_bare_face": "each element's outermost atom lies at a depth of 0.0 Å for O and 0.8 Å for Ti", "hse06_gap_eV": 3.37, "r2scan_rvv10_gap_without_spin_orbit_coupling_eV": 2.21, "spin_orbit_coupling_included": false, "bare_ionisation_energy_eV": 7.54, "bare_electron_affinity_eV": 4.16}, "film": {"formula": "BaPdS2", "space_group": "Cmcm", "lattice_lengths_A": [6.777, 10.667, 5.605], "face": "(010)", "cells_in_the_ending": 1, "outer_planes_before_relaxing": "Ba, S₂ at 0.6 Å, Pd₂ at 1.6 Å, S₂ at 2.6 Å", "on_the_relaxed_bare_face": "each element's outermost atom lies at a depth of 0.0 Å for Ba, 0.3 Å for S and 1.4 Å for Pd", "note": "The lattice lengths are the unstrained crystal's, and the bare levels the strained film's.", "hse06_gap_eV": 1.2, "r2scan_rvv10_gap_without_spin_orbit_coupling_eV": 0.33, "spin_orbit_coupling_included": true, "bare_ionisation_energy_eV": 4.22, "bare_electron_affinity_eV": 3.02}, "fit": "2 cells of BaPdS₂(010) on 3 of TiO₂(101), with [001] along [10-1], in 75.1 Å² and 224 atoms; the film is strained by +1.5% and −2.6% in the plane and +0.5% along its normal", "values": {"valence_offset_eV": 2.0, "conduction_offset_eV": -0.17, "work_of_separation_J_per_m2": 0.58, "shortest_distance_across_A": 2.63, "interface_dipole_eV": -1.32, "alignment": "straddling (type I), with the lower conduction edge in BaPdS₂ and the higher valence edge in BaPdS₂"}, "standard_errors": {}, "definitions": {"valence_offset_eV": "The film's valence edge less the substrate's.", "conduction_offset_eV": "The film's conduction edge less the substrate's.", "work_of_separation_J_per_m2": "The energy to part the interface into two relaxed slabs, with the film still strained.", "shortest_distance_across_A": "The shortest distance between an atom of the substrate and one of the film.", "interface_dipole_eV": "How far joining raises the film's levels against the substrate's, from where a common vacuum level puts them."}, "search": ["the learned potential PET-MAD, with D3's dispersion, relaxed 32 placings, and has a work of separation of 0.70 J/m² for this one", "TiO₂ ends, before relaxing and in one cell of its face, in O₂, Ti₂ at 0.8 Å, O₂ at 1.5 Å, O₂ at 2.5 Å", "BaPdS₂ ends, before relaxing and in one cell of its face, in Ba, S₂ at 0.6 Å, Pd₂ at 1.6 Å, S₂ at 2.6 Å"], "other_endings": [], "bonding": "shortest distance across 2.63 Å (S–Ti, the film's atom first); contacts within 1.17 times their covalent radii and 0.7 Å of both atoms' shortest: S–Ti 1.3 per nm² at 2.63 Å, Ba–O 5.3 per nm² at 2.67–2.81 Å, Ba–Ti 1.3 per nm² at 3.31 Å", "structure": {"cell_A": [[0.0, 5.458, 0.0], [-13.762, 0.0, 0.0], [0.0, 0.0, 60.48]], "symbols": "O O Ti Ti O O O O Ti Ti O O O O Ti Ti O O O O Ti Ti O O O O Ti Ti O O O O Ti Ti O O O O Ti Ti O O O O Ti Ti O O O O Ti Ti O O O O Ti Ti O O O O Ti Ti O O O O Ti Ti O O O O Ti Ti O O O O Ti Ti O O O O Ti Ti O O O O Ti Ti O O O O Ti Ti O O O O Ti Ti O O O O Ti Ti O O O O Ti Ti O O O O Ti Ti O O O O Ti Ti O O O O Ti Ti O O O O Ti Ti O O Ba S S Pd Pd S S Ba Ba S S Pd Pd S S Ba Ba S S Pd Pd S S Ba Ba S S Pd Pd S S Ba Ba S S Pd Pd S S Ba Ba S S Pd Pd S S Ba Ba S S Pd Pd S S Ba Ba S S Pd Pd S S Ba Ba S S Pd Pd S S Ba Ba S S Pd Pd S S Ba", "substrate_atoms": 144, "positions_from_the_learned_potential_A": [[-7.84, 4.52, 7.54], [-8.21, 1.8, 7.54], [-8.95, 0.34, 8.35], [-7.11, 3.07, 8.35], [-5.98, 1.43, 8.99], [-5.49, 4.16, 8.99], [-7.81, 2.94, 10.02], [-8.25, 0.21, 10.02], [-9.28, 4.09, 10.7], [-6.77, 1.36, 10.7], [-5.97, 5.3, 11.49], [-5.5, 2.57, 11.49], [-7.77, 1.35, 12.46], [-8.28, 4.08, 12.46], [-9.18, 2.55, 13.22], [-6.88, 5.28, 13.22], [-5.98, 3.73, 13.98], [-5.49, 1.0, 13.98], [-7.78, 5.24, 14.95], [-8.28, 2.51, 14.95], [-9.18, 0.95, 15.71], [-6.88, 3.68, 15.71], [-5.98, 2.12, 16.47], [-5.49, 4.85, 16.47], [-7.78, 3.63, 17.44], [-8.28, 0.91, 17.44], [-9.18, 4.81, 18.2], [-6.88, 2.08, 18.2], [-5.98, 0.52, 18.95], [-5.49, 3.25, 18.95], [-7.78, 2.03, 19.92], [-8.28, 4.76, 19.92], [-9.18, 3.2, 20.68], [-6.88, 0.48, 20.68], [-5.99, 4.38, 21.46], [-5.47, 1.68, 21.48], [-7.76, 0.44, 22.43], [-8.25, 3.2, 22.41], [-9.01, 1.67, 23.17], [-6.9, 4.31, 23.19], [-5.96, 2.79, 23.99], [-5.49, 0.07, 23.82], [-7.76, 4.32, 24.93], [-8.26, 1.55, 24.92], [-9.28, 5.35, 25.38], [-6.67, 2.66, 25.82], [-5.83, 1.19, 26.33], [-5.48, 3.96, 26.38], [-3.26, 4.52, 7.54], [-3.63, 1.8, 7.54], [-4.36, 0.34, 8.35], [-2.52, 3.07, 8.35], [-1.39, 1.43, 8.99], [-0.9, 4.16, 8.99], [-3.22, 2.94, 10.02], [-3.66, 0.21, 10.02], [-4.69, 4.09, 10.7], [-2.19, 1.36, 10.7], [-1.38, 5.3, 11.49], [-0.91, 2.57, 11.49], [-3.18, 1.35, 12.46], [-3.7, 4.08, 12.46], [-4.59, 2.55, 13.22], [-2.29, 5.28, 13.22], [-1.4, 3.73, 13.98], [-0.9, 1.0, 13.98], [-3.19, 5.24, 14.95], [-3.69, 2.51, 14.95], [-4.59, 0.95, 15.71], [-2.29, 3.68, 15.71], [-1.4, 2.12, 16.47], [-0.9, 4.85, 16.47], [-3.19, 3.63, 17.44], [-3.69, 0.91, 17.44], [-4.59, 4.81, 18.2], [-2.29, 2.08, 18.2], [-1.4, 0.52, 18.95], [-0.9, 3.25, 18.95], [-3.19, 2.03, 19.92], [-3.69, 4.76, 19.92], [-4.59, 3.2, 20.68], [-2.29, 0.48, 20.68], [-1.4, 4.4, 21.48], [-0.87, 1.67, 21.48], [-3.19, 0.47, 22.43], [-3.67, 3.2, 22.43], [-4.54, 1.74, 23.21], [-2.38, 4.43, 23.17], [-1.34, 2.81, 23.9], [-0.91, 0.08, 23.9], [-3.19, 4.3, 24.94], [-3.65, 1.56, 24.92], [-4.77, 5.35, 25.45], [-2.08, 2.63, 25.52], [-1.35, 1.21, 26.41], [-1.05, 4.01, 26.42], [-12.43, 4.52, 7.54], [-12.8, 1.8, 7.54], [-13.53, 0.34, 8.35], [-11.7, 3.07, 8.35], [-10.57, 1.43, 8.99], [-10.08, 4.16, 8.99], [-12.39, 2.94, 10.02], [-12.84, 0.21, 10.02], [-0.11, 4.09, 10.7], [-11.36, 1.36, 10.7], [-10.56, 5.3, 11.49], [-10.09, 2.57, 11.49], [-12.36, 1.35, 12.46], [-12.87, 4.08, 12.46], [0.0, 2.55, 13.22], [-11.47, 5.28, 13.22], [-10.57, 3.73, 13.98], [-10.07, 1.0, 13.98], [-12.37, 5.24, 14.95], [-12.86, 2.51, 14.95], [0.0, 0.95, 15.71], [-11.47, 3.68, 15.71], [-10.57, 2.12, 16.47], [-10.07, 4.85, 16.47], [-12.37, 3.63, 17.44], [-12.86, 0.91, 17.44], [0.0, 4.81, 18.2], [-11.47, 2.08, 18.2], [-10.57, 0.52, 18.95], [-10.07, 3.25, 18.95], [-12.37, 2.03, 19.92], [-12.86, 4.76, 19.92], [0.0, 3.2, 20.68], [-11.47, 0.48, 20.68], [-10.59, 4.39, 21.47], [-10.06, 1.68, 21.47], [-12.37, 0.44, 22.45], [-12.83, 3.18, 22.44], [-13.63, 1.66, 23.21], [-11.55, 4.35, 23.19], [-10.52, 2.81, 23.96], [-10.09, 0.08, 23.82], [-12.37, 4.31, 24.98], [-12.84, 1.58, 24.97], [-0.16, 5.36, 25.53], [-11.2, 2.65, 25.64], [-10.39, 1.2, 26.39], [-10.07, 3.99, 26.4], [-2.7, 2.62, 52.94], [-4.52, 5.35, 52.64], [-0.9, 5.35, 52.63], [-6.15, 3.99, 51.57], [-6.15, 1.25, 51.57], [-0.89, 2.62, 50.47], [-4.52, 2.62, 50.47], [-2.7, 5.34, 49.9], [-6.14, 2.62, 47.78], [-1.07, 5.33, 47.21], [-4.34, 5.37, 47.21], [-2.7, 3.98, 46.17], [-2.7, 1.25, 46.16], [-4.33, 2.64, 45.12], [-1.07, 2.61, 45.12], [-6.14, 5.35, 44.55], [-2.7, 2.62, 42.42], [-4.51, 5.33, 41.85], [-0.89, 5.37, 41.85], [-6.14, 3.98, 40.81], [-6.14, 1.25, 40.8], [-0.89, 2.64, 39.76], [-4.51, 2.61, 39.76], [-2.7, 5.35, 39.19], [-6.14, 2.62, 37.06], [-1.07, 5.33, 36.49], [-4.34, 5.37, 36.49], [-2.7, 3.98, 35.45], [-2.7, 1.25, 35.44], [-4.33, 2.64, 34.4], [-1.07, 2.61, 34.4], [-6.14, 5.35, 33.83], [-2.76, 2.6, 31.71], [-4.52, 5.35, 31.06], [-0.91, 5.35, 31.25], [-6.06, 3.98, 29.89], [-6.07, 1.25, 29.88], [-0.82, 2.61, 29.26], [-4.38, 2.6, 29.01], [-2.41, 5.31, 28.47], [-9.58, 2.62, 52.94], [-11.4, 5.35, 52.64], [-7.78, 5.35, 52.63], [-13.03, 3.99, 51.57], [-13.03, 1.25, 51.57], [-7.77, 2.62, 50.47], [-11.4, 2.62, 50.47], [-9.58, 5.34, 49.9], [-13.02, 2.62, 47.78], [-7.95, 5.33, 47.21], [-11.22, 5.37, 47.21], [-9.58, 3.98, 46.17], [-9.58, 1.25, 46.16], [-11.21, 2.64, 45.12], [-7.95, 2.61, 45.12], [-13.02, 5.35, 44.55], [-9.58, 2.62, 42.42], [-11.39, 5.33, 41.85], [-7.78, 5.37, 41.85], [-13.02, 3.98, 40.81], [-13.02, 1.25, 40.8], [-7.77, 2.64, 39.76], [-11.39, 2.61, 39.76], [-9.58, 5.35, 39.19], [-13.02, 2.62, 37.06], [-7.95, 5.33, 36.49], [-11.22, 5.37, 36.49], [-9.58, 3.98, 35.45], [-9.58, 1.25, 35.44], [-11.21, 2.64, 34.4], [-7.95, 2.61, 34.4], [-13.02, 5.35, 33.83], [-9.48, 2.62, 31.63], [-11.33, 5.35, 31.31], [-7.72, 5.35, 30.99], [-13.01, 3.99, 30.25], [-13.0, 1.25, 30.24], [-7.6, 2.64, 28.6], [-11.49, 2.64, 29.08], [-9.83, 5.36, 28.66]], "relaxed_positions_A": [[-7.84, 4.52, 7.54], [-8.21, 1.8, 7.54], [-8.95, 0.34, 8.35], [-7.11, 3.07, 8.35], [-5.98, 1.43, 8.99], [-5.49, 4.16, 8.99], [-7.81, 2.94, 10.02], [-8.25, 0.21, 10.02], [-9.28, 4.09, 10.7], [-6.77, 1.36, 10.7], [-5.97, 5.3, 11.49], [-5.5, 2.57, 11.49], [-7.77, 1.35, 12.46], [-8.28, 4.08, 12.46], [-9.18, 2.55, 13.22], [-6.88, 5.28, 13.22], [-5.98, 3.73, 13.98], [-5.49, 1.0, 13.98], [-7.78, 5.24, 14.95], [-8.28, 2.51, 14.95], [-9.18, 0.95, 15.71], [-6.88, 3.68, 15.71], [-5.98, 2.12, 16.47], [-5.49, 4.85, 16.47], [-7.78, 3.63, 17.44], [-8.28, 0.91, 17.44], [-9.18, 4.81, 18.2], [-6.88, 2.08, 18.2], [-5.98, 0.52, 18.95], [-5.49, 3.25, 18.95], [-7.78, 2.03, 19.92], [-8.28, 4.76, 19.92], [-9.18, 3.2, 20.68], [-6.88, 0.48, 20.68], [-5.99, 4.38, 21.44], [-5.47, 1.67, 21.45], [-7.76, 0.45, 22.41], [-8.26, 3.2, 22.4], [-9.02, 1.66, 23.16], [-6.88, 4.28, 23.21], [-5.98, 2.78, 23.93], [-5.48, 0.05, 23.83], [-7.76, 4.32, 24.92], [-8.25, 1.55, 24.91], [-9.27, 5.35, 25.38], [-6.74, 2.64, 25.93], [-5.85, 1.17, 26.32], [-5.49, 3.93, 26.32], [-3.26, 4.52, 7.54], [-3.63, 1.8, 7.54], [-4.36, 0.34, 8.35], [-2.52, 3.07, 8.35], [-1.39, 1.43, 8.99], [-0.9, 4.16, 8.99], [-3.22, 2.94, 10.02], [-3.66, 0.21, 10.02], [-4.69, 4.09, 10.7], [-2.19, 1.36, 10.7], [-1.38, 5.3, 11.49], [-0.91, 2.57, 11.49], [-3.18, 1.35, 12.46], [-3.7, 4.08, 12.46], [-4.59, 2.55, 13.22], [-2.29, 5.28, 13.22], [-1.4, 3.73, 13.98], [-0.9, 1.0, 13.98], [-3.19, 5.24, 14.95], [-3.69, 2.51, 14.95], [-4.59, 0.95, 15.71], [-2.29, 3.68, 15.71], [-1.4, 2.12, 16.47], [-0.9, 4.85, 16.47], [-3.19, 3.63, 17.44], [-3.69, 0.91, 17.44], [-4.59, 4.81, 18.2], [-2.29, 2.08, 18.2], [-1.4, 0.52, 18.95], [-0.9, 3.25, 18.95], [-3.19, 2.03, 19.92], [-3.69, 4.76, 19.92], [-4.59, 3.2, 20.68], [-2.29, 0.48, 20.68], [-1.39, 4.39, 21.46], [-0.87, 1.67, 21.46], [-3.18, 0.46, 22.41], [-3.68, 3.19, 22.42], [-4.57, 1.73, 23.22], [-2.39, 4.41, 23.16], [-1.35, 2.79, 23.9], [-0.9, 0.06, 23.89], [-3.19, 4.31, 24.91], [-3.66, 1.58, 24.9], [-4.77, 5.35, 25.47], [-2.1, 2.63, 25.53], [-1.34, 1.21, 26.39], [-1.06, 4.02, 26.39], [-12.43, 4.52, 7.54], [-12.8, 1.8, 7.54], [-13.53, 0.34, 8.35], [-11.7, 3.07, 8.35], [-10.57, 1.43, 8.99], [-10.08, 4.16, 8.99], [-12.39, 2.94, 10.02], [-12.84, 0.21, 10.02], [-0.11, 4.09, 10.7], [-11.36, 1.36, 10.7], [-10.56, 5.3, 11.49], [-10.09, 2.57, 11.49], [-12.36, 1.35, 12.46], [-12.87, 4.08, 12.46], [0.0, 2.55, 13.22], [-11.47, 5.28, 13.22], [-10.57, 3.73, 13.98], [-10.07, 1.0, 13.98], [-12.37, 5.24, 14.95], [-12.86, 2.51, 14.95], [0.0, 0.95, 15.71], [-11.47, 3.68, 15.71], [-10.57, 2.12, 16.47], [-10.07, 4.85, 16.47], [-12.37, 3.63, 17.44], [-12.86, 0.91, 17.44], [0.0, 4.81, 18.2], [-11.47, 2.08, 18.2], [-10.57, 0.52, 18.95], [-10.07, 3.25, 18.95], [-12.37, 2.03, 19.92], [-12.86, 4.76, 19.92], [0.0, 3.2, 20.68], [-11.47, 0.48, 20.68], [-10.59, 4.38, 21.45], [-10.06, 1.67, 21.46], [-12.36, 0.43, 22.43], [-12.84, 3.17, 22.42], [-13.63, 1.64, 23.21], [-11.54, 4.32, 23.2], [-10.53, 2.8, 23.95], [-10.07, 0.07, 23.8], [-12.36, 4.33, 24.94], [-12.84, 1.59, 24.94], [-0.15, 5.36, 25.54], [-11.21, 2.65, 25.68], [-10.39, 1.2, 26.35], [-10.08, 3.99, 26.37], [-2.69, 2.63, 52.9], [-4.51, 5.36, 52.6], [-0.88, 5.36, 52.59], [-6.13, 4.0, 51.53], [-6.13, 1.26, 51.53], [-0.88, 2.63, 50.43], [-4.5, 2.63, 50.43], [-2.69, 5.35, 49.86], [-6.13, 2.63, 47.74], [-1.06, 5.34, 47.17], [-4.32, 5.38, 47.17], [-2.69, 3.99, 46.13], [-2.69, 1.26, 46.12], [-4.32, 2.65, 45.08], [-1.06, 2.62, 45.08], [-6.13, 5.36, 44.51], [-2.69, 2.63, 42.38], [-4.5, 5.34, 41.81], [-0.88, 5.38, 41.81], [-6.13, 3.99, 40.77], [-6.13, 1.26, 40.76], [-0.88, 2.65, 39.72], [-4.5, 2.62, 39.72], [-2.69, 5.36, 39.15], [-6.13, 2.63, 37.02], [-1.06, 5.34, 36.45], [-4.32, 5.38, 36.45], [-2.69, 3.99, 35.41], [-2.69, 1.26, 35.4], [-4.32, 2.65, 34.36], [-1.06, 2.62, 34.36], [-6.13, 5.36, 33.79], [-2.73, 2.63, 31.68], [-4.54, 5.37, 30.95], [-0.87, 5.36, 31.21], [-6.04, 4.0, 29.77], [-6.05, 1.28, 29.78], [-0.79, 2.62, 29.24], [-4.31, 2.62, 28.94], [-2.37, 5.33, 28.5], [-9.57, 2.63, 52.9], [-11.39, 5.36, 52.6], [-7.76, 5.36, 52.59], [-13.01, 4.0, 51.53], [-13.01, 1.26, 51.53], [-7.76, 2.63, 50.43], [-11.38, 2.63, 50.43], [-9.57, 5.35, 49.86], [-13.01, 2.63, 47.74], [-7.94, 5.34, 47.17], [-11.2, 5.38, 47.17], [-9.57, 3.99, 46.13], [-9.57, 1.26, 46.12], [-11.2, 2.65, 45.08], [-7.94, 2.62, 45.08], [-13.01, 5.36, 44.51], [-9.57, 2.63, 42.38], [-11.38, 5.34, 41.81], [-7.76, 5.38, 41.81], [-13.01, 3.99, 40.77], [-13.01, 1.26, 40.76], [-7.76, 2.65, 39.72], [-11.38, 2.62, 39.72], [-9.57, 5.36, 39.15], [-13.01, 2.63, 37.02], [-7.94, 5.34, 36.45], [-11.2, 5.38, 36.45], [-9.57, 3.99, 35.41], [-9.57, 1.26, 35.4], [-11.2, 2.65, 34.36], [-7.94, 2.62, 34.36], [-13.01, 5.36, 33.79], [-9.53, 2.64, 31.65], [-11.29, 5.36, 31.28], [-7.68, 5.36, 30.9], [-12.97, 4.0, 30.21], [-12.97, 1.26, 30.2], [-7.58, 2.67, 28.43], [-11.46, 2.65, 29.02], [-9.81, 5.37, 28.64]], "largest_force_eV_per_A": 0.047}, "run_times": ["structure search with the learned potential PET-MAD and D3 (224 atoms): 463 s on 16 vCPUs (AMD EPYC).", "r²SCAN+rVV10 potentials and edges of a bulk crystal in our DFT code, 2 runs (6 to 8 atoms): 4 to 9 s each on 16 vCPUs (AMD EPYC, Intel Xeon).", "HSE06 band edges of a bulk crystal in our DFT code, 2 runs (6 to 8 atoms): 6 to 12 s each on 16 vCPUs (AMD EPYC).", "r²SCAN+rVV10 relaxation of a slab in our DFT code, 3 runs (80 to 224 atoms): 103 to 1,570 s each on 16 vCPUs (AMD EPYC).", "r²SCAN+rVV10 single point of a slab in our DFT code, 3 runs (80 to 224 atoms): 35 to 377 s each on 16 vCPUs (AMD EPYC)."]}